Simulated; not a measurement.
{"series": "Adsorption of the methylaluminium chlorides on Pt(111), with a quarter layer of O in fcc hollows (2×2)", "what_changes": "the number of Cl", "about": "These values are gathered from the members' own records, and the series may have further members that aren't given here. A pair of members is compared in the methods that have both. The methods disagree on it if two put it in opposite orders, each by more than any stated margin, and it's otherwise too close to tell if one is within that margin. Signs are counted likewise. A percentage is null where the mean size is within the margin. Agreement between methods doesn't show that they're right.", "quantities": [{"quantity": "adsorption energy, in eV", "methods_and_checks": ["Plane-wave PAW DFT, with one adsorbate in a periodic slab's cell. A learned potential proposed the poses, r²SCAN+rVV10 relaxed the best, and the other functionals took its lowest structure, which they relaxed again on metals and left as it was elsewhere, so another form may be lower in them. Each value is for the lowest structure found in which the adsorbate stays whole, counted from the clean slab and the free adsorbate, and is negative for binding. A member that reacted in every start, or in effect in its lowest structure, is missing. Reactions weren't searched for and no barrier was calculated, so a member with no remark on a lower product may be only metastable too. Members can also differ in their cell, as each one's coverage shows, and unlike surfaces in their slab's thickness and in how fully they're ended."], "members": [{"member": "AlMe3", "note": "0.9 per nm²; Al partly bonded to the surface's Pt at 3.14 Å; counted from the monomer, though its vapour can be largely dimers; the search also met a lower product of a reaction, at -4.02 eV in r²SCAN+rVV10; its class is unchecked against measurements", "r²SCAN+rVV10": -0.96, "rev-vdW-DF2": -0.73, "vdW-DF2": -0.57}, {"member": "AlMe2Cl", "note": "0.9 per nm²; Al bonded to the surface's O at 1.85 Å; counted from the monomer, though its vapour can be largely dimers; the search also met a lower product of a reaction, at -3.55 eV in r²SCAN+rVV10; its class is unchecked against measurements", "r²SCAN+rVV10": -1.94, "rev-vdW-DF2": -1.66, "vdW-DF2": -1.39}, {"member": "AlCl3", "note": "0.9 per nm²; Al bonded to the surface's O at 1.80 Å; counted from the monomer, though its vapour can be largely dimers; its class is unchecked against measurements", "r²SCAN+rVV10": -2.09, "rev-vdW-DF2": -1.77, "vdW-DF2": -1.56}], "agreement": {"margin": 0.05, "all methods": {"on_each_member's_sign": {"agree": 3, "disagree": 0}, "on_each_pair's_order": {"agree": 3, "disagree": 0}}, "rev-vdW-DF2 against r²SCAN+rVV10": {"on_each_member's_sign": {"agree": 3, "disagree": 0}, "on_each_pair's_order": {"agree": 3, "disagree": 0}, "mean_difference": 0.277, "mean_absolute_difference_as_percent_of_the_mean_size": 16.6, "mean_absolute_difference_in_changes_between_members_as_percent_of_their_mean_size": 8.0}, "vdW-DF2 against r²SCAN+rVV10": {"on_each_member's_sign": {"agree": 3, "disagree": 0}, "on_each_pair's_order": {"agree": 3, "disagree": 0}, "mean_difference": 0.49, "mean_absolute_difference_as_percent_of_the_mean_size": 29.5, "mean_absolute_difference_in_changes_between_members_as_percent_of_their_mean_size": 14.2}}}]}